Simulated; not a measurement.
{"title": "Ti dissolved in Ta₅N₆", "series": ["Guests in Ta₅N₆, between the sites", "Guests in Ta₅N₆, on the Ta site", "Ti in conducting nitrides, between the sites", "Ti in conducting nitrides, on a metal's site"], "method": "Plane-wave PAW DFT in our DFT code, in a neutral periodic cell of the ideal crystal, of fixed size, at 0 K, with no zero-point energy or spin–orbit coupling. The learned potential PET-MAD-S 1.6 proposed starting structures, and gives none of the values. r²SCAN relaxed them with quicker settings: a 2×2×1 k-mesh, a smearing of 0.2 eV, coarser grids, larger cores for a host's late metals, and plane waves that fade out around 390 eV. r²SCAN's energies are single points at those structures, on a 7×7×3 mesh (interpolated from a coarser one) with that cutoff at 510 eV and a search for lower electronic and magnetic states, and are extrapolated from a smearing of 0.1 eV to none. PBEsol, RPBE and optB86b-vdW gave single points on the coarse mesh, with spin only where r²SCAN has moments and with those structures stretched to each one's own lattice, and take r²SCAN's correction for the mesh. Tantalum has 13 valence electrons.", "definitions": "A solution energy is that of putting one guest atom in the crystal, and is positive where that costs energy. The guest comes from hexagonal close-packed Ti. A removed host atom joins its own pure element (body-centred cubic Ta; N₂ gas), so energies for different sites aren't for one equilibrium. A relaxation volume is by how much the defect would swell the crystal at a fixed shape (which the bulk modulus also assumes), from the cell's pressure. The strain energy is roughly what that swelling would take off the solution energy, and hasn't been taken off.", "known_errors": "These solution energies haven't been checked against measurements. In tests, a final mesh 1.6 times as dense moved 9 solution energies by 0.03 eV on average (0.9% of their size, and 0.06 eV at most). Cells of twice the size moved 15 solution energies by 0.05 eV on average (1.4% of their size, and 0.19 eV at most). VASP in our DFT code's place moved 9 solution energies by 0.01 eV on average (0.3% of their size, and 0.03 eV at most).", "host": {"name": "Ta₅N₆", "structure": "Nb₅N₆ type, with ordered metal vacancies", "space_group": "P6_3/mcm (193)", "r²SCAN lattice constants, Å": [5.186, 5.186, 10.42], "r²SCAN bulk modulus, GPa": 306, "supercell": "176 sites, at least 10.37 Å from their images", "formation energy, eV per atom": {"r²SCAN": -1.3, "PBEsol": -1.31, "RPBE": -0.93, "optB86b-vdW": -1.3}, "r²SCAN mean Bader charges, e": {"Ta": 2.05, "N": -1.71}}, "sites": {"on the Ta site": {"solution energy, eV": {"against pure Ta": {"r²SCAN": -1.9, "PBEsol": -1.65, "RPBE": -1.68, "optB86b-vdW": -1.71}}, "agreement": "r²SCAN, PBEsol, RPBE and optB86b-vdW put it from -1.90 to -1.65 eV, a spread of 13% of r²SCAN's value.", "in r²SCAN": {"guest's nearest atoms' distances, Å": {"N": [2.11, 2.11, 2.11, 2.12, 2.12, 2.12]}, "guest's Bader charge, e": 1.92, "guest's Bader volume, Å³": 7.7, "guest's moment, μB": 0.0, "relaxation volume, Å³": -2.1, "those distances in the perfect crystal, Å": {"N": [2.13, 2.13, 2.13, 2.13, 2.13, 2.13]}, "guest's distance from the site, Å": 0.0, "largest move of a host atom, Å": 0.06, "strain energy of the fixed cell, eV": 0.0, "atoms around the guest (x y z from it, Å)": "N 0.81 -1.49 -1.26; N -1.70 0.04 -1.26; N 0.89 1.45 -1.26; N 1.70 0.04 1.26; N -0.81 -1.49 1.26; N -0.89 1.45 1.26; Ta -2.54 1.47 0.00; Ta 2.54 1.47 0.00; Ta 0.00 -2.94 0.00; Ta 1.75 -0.05 -2.59; Ta -0.92 -1.49 -2.59; Ta -0.83 1.54 -2.59; Ta 0.83 1.54 2.59; Ta 0.92 -1.49 2.59; Ta -1.75 -0.05 2.59", "each Wyckoff site's energy over the lowest, with the quicker settings, eV": [["4d", 0.0], ["6g", 0.53]]}}, "added, as an interstitial": {"solution energy, eV": {"r²SCAN": -0.23, "PBEsol": -0.7, "RPBE": 0.04, "optB86b-vdW": -0.63}, "agreement": "r²SCAN, PBEsol, RPBE and optB86b-vdW put it from -0.70 to 0.04 eV, a spread of 322% of r²SCAN's value, and differ on its sign.", "in r²SCAN": {"form": "The guest lies off the sites, 2.15 Å from the nearest.", "guest's nearest atoms' distances, Å": {"N": [2.14, 2.14, 2.15, 2.16, 2.17, 2.17]}, "guest's Bader charge, e": 1.74, "guest's Bader volume, Å³": 8.0, "guest's moment, μB": 0.0, "relaxation volume, Å³": 4.5, "atoms around the guest (x y z from it, Å)": "N -0.86 1.48 -1.28; N 0.88 1.47 1.28; N -1.73 -0.03 1.27; N 1.75 -0.03 -1.27; N -0.86 -1.54 -1.26; N 0.88 -1.54 1.26; Ta 0.01 3.04 0.00; Ta 2.66 1.51 -0.01; Ta -2.66 1.51 0.00; Ta -2.66 -1.57 0.00; Ta 0.00 -3.12 0.00; Ta 2.70 -1.58 0.00; Ta -0.84 1.43 2.66; Ta 0.85 1.44 -2.66; Ta -1.69 -0.03 -2.66; Ta 1.70 -0.03 2.66; Ta 0.85 -1.49 -2.65; Ta -0.84 -1.50 2.66", "strain energy of the fixed cell, eV": 0.01}}}, "notes_on_the_results": {"doubts": ["In r²SCAN this ideal crystal would gain by forming vacancies at any chemical potentials, so a real one probably differs from it, and nothing is given for an equilibrium."]}, "run_times": ["r²SCAN relaxation of the perfect supercell, in our DFT code (176 atoms): 78 s on 16 vCPUs (AMD EPYC).", "r²SCAN single points at the full cutoff, on the fine mesh with a search for lower electronic states, and on the coarse mesh, in our DFT code, 2 runs (176 atoms): 936 to 2,242 s each on 32 vCPUs (Intel Xeon).", "single points in PBEsol, RPBE, optB86b-vdW, in our DFT code, 2 runs (176 atoms): 136 to 234 s each on 8 vCPUs (AMD EPYC, Intel Xeon).", "relaxations of a reference crystal or molecule in each functional, in our DFT code, 8 runs (1 to 22 atoms): 5 to 45 s each on 8 vCPUs (AMD EPYC).", "a search for single sites' forms with the learned potential PET-MAD-S 1.6, which only proposes structures (176 atoms): 211 s on 4 vCPUs (Intel Xeon).", "r²SCAN relaxations of one site, in our DFT code (176 atoms): 1,482 s on 8 vCPUs (Intel Xeon).", "a search for forms and paths with the learned potential PET-MAD-S 1.6, which only proposes structures (177 atoms): 8,003 s on 8 vCPUs (AMD EPYC).", "a stretch of the search for the lowest path, which is many r²SCAN relaxations and elastic bands, in our DFT code, 10 runs (177 atoms): 2,752 to 5,109 s each on 16 vCPUs (AMD EPYC, Intel Xeon).", "a stretch of the search for the lowest path, which is many r²SCAN relaxations and elastic bands, in our DFT code, 2 runs (177 atoms): 64 to 606 s each on one H100.", "a search for forms and paths with the learned potential PET-OMat-S 1.0, which only proposes structures (177 atoms): 4,779 s on 8 vCPUs (Intel Xeon).", "r²SCAN single points at the full cutoff, on the fine mesh with a search for lower electronic states, and on the coarse mesh, in our DFT code, 4 runs (177 atoms): 35 to 85 s each on one H100.", "single points in PBEsol, RPBE, optB86b-vdW, in our DFT code (177 atoms): 88 s on one H100.", "single points in HSE06, in our DFT code (177 atoms): 110 s on one H100."]}